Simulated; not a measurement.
{"series": "Clusters of 3 atoms on bare InP(110)", "what_changes": "the metal", "about": "These values are gathered from the members' own records, and the series may have further members that aren't given here. A pair of members is compared in the methods that have both. The methods disagree on it if two put it in opposite orders, each by more than any stated margin, and it's otherwise too close to tell if one is within that margin. Signs are counted likewise. A percentage is null where the mean size is within the margin. Agreement between methods doesn't show that they're right.", "quantities": [{"quantity": "heaped less flat, for the whole cluster (positive if flat is lower), in eV", "methods_and_checks": ["Slab DFT in our DFT code, on the lowest flat and heaped clusters that a search with learned potentials and DFT found. Each semilocal method relaxed those, and any hybrid's or VASP's values are single points. A positive binding is a gain. One that breaks or much stretches a bond of the slab counts as reacted, and is used only where no other was found, or where most clusters react. A cluster is heaped if an atom sits on top of others, or stands over 1.2 Å above one and clearly further from the slab, so an upright one counts. Any other is called flat, and can be tilted, puckered or even three-dimensional. Either may be a saddle. This method missed our own marks against measurements. In r²SCAN+rVV10, dimers' binding on metals had a median error of 47% (0.09 eV; always guessing the measured median gives 34%), too strong in 6 of 14, with the right sign in 10 of 11 changes over 0.1 eV. Lone atoms' binding, nearly all on metals, had a median error of 26% (0.53 eV; always guessing the measured median gives 15%), too strong in 21 of 26, with the right sign in 48 of 62 changes over 0.1 eV. Whether the flat cluster of six is the lower gave the observed wetting in 50 of 59 pairs, and wrongly said 'wets' in 9 and 'does not wet' in 0, while guessing that metals alone are wetted gets 50. No nitride, silica or passivated face was among these. The search can miss a form's lowest cluster, and the slab, its mesh or a sheet's cell can be too small. A search of twice the effort from another seed, on 25 random pairs whose surface mostly stays intact, ended over 0.1 eV lower for 8 of 129 structures and as much higher for 1 (by at most 1.2 eV, or 11% of that one's binding against free atoms). It found 6 forms that the first hadn't, and missed 3. With a denser mesh (and a metal one layer thicker) or a wider sheet, the binding per atom of 12 clusters of four against free atoms moved by at most 0.09 eV (2%). Heaped less flat moved by at most 0.11 eV (10% of its mean size), but for one case whose new search missed the lowest heap, by 2.0 eV."], "members": [{"member": "Ag", "r²SCAN+rVV10": 1.41, "PBEsol": 1.49, "rev-vdW-DF2": 1.17}, {"member": "Al", "note": "Its flat form's atoms differ in height by 1.1 Å, so that form isn't a level layer. Its own record lists doubts.", "r²SCAN+rVV10": 0.85, "PBEsol": 0.89, "rev-vdW-DF2": 1.1}, {"member": "Bi", "r²SCAN+rVV10": 0.78, "PBEsol": 0.68, "rev-vdW-DF2": 0.6}, {"member": "Cu", "note": "Its flat form's atoms differ in height by 2.2 Å, so that form isn't a level layer. A reacted structure lies 0.6 eV lower in r²SCAN+rVV10. Its own record lists doubts.", "r²SCAN+rVV10": 0.23, "PBEsol": 0.21}, {"member": "Mg", "note": "Its flat form's atoms differ in height by 0.9 Å, so that form isn't a level layer. Its own record lists doubts.", "r²SCAN+rVV10": 1.5, "PBEsol": 1.57}, {"member": "Mn", "note": "Its flat form's atoms differ in height by 1.1 Å, so that form isn't a level layer. Its heaped form reaches 1.4 Å deeper than the flat one, into the surface or a hollow of it, and so isn't a mound on top. A reacted structure lies 0.8 eV lower in r²SCAN+rVV10. In PBEsol and rev-vdW-DF2 a structure is from another search. Its own record lists doubts.", "r²SCAN+rVV10": -0.02, "PBEsol": 0.06, "rev-vdW-DF2": 0.15}, {"member": "Sb", "r²SCAN+rVV10": 0.68, "PBEsol": 0.62, "rev-vdW-DF2": 0.54}, {"member": "Zn", "note": "Its own record lists doubts.", "r²SCAN+rVV10": 0.7, "PBEsol": 0.76, "rev-vdW-DF2": 0.5}], "agreement": {"margin": 0.05, "all methods": {"on_each_member's_sign": {"agree": 7, "disagree": 0, "too_close_to_tell": 1}, "on_each_pair's_order": {"agree": 26, "disagree": 1, "too_close_to_tell": 1}}, "PBEsol against r²SCAN+rVV10": {"on_each_member's_sign": {"agree": 7, "disagree": 0, "too_close_to_tell": 1}, "on_each_pair's_order": {"agree": 26, "disagree": 1, "too_close_to_tell": 1}, "mean_difference": 0.0188, "mean_absolute_difference_as_percent_of_the_mean_size": 8.3, "mean_absolute_difference_in_changes_between_members_as_percent_of_their_mean_size": 13.1}, "rev-vdW-DF2 against r²SCAN+rVV10": {"on_each_member's_sign": {"agree": 5, "disagree": 0, "too_close_to_tell": 1}, "on_each_pair's_order": {"agree": 14, "disagree": 0, "too_close_to_tell": 1}, "mean_difference": -0.0567, "mean_absolute_difference_as_percent_of_the_mean_size": 26.6, "mean_absolute_difference_in_changes_between_members_as_percent_of_their_mean_size": 46.5}}}, {"quantity": "binding per atom, against lone adatoms, in eV", "methods_and_checks": ["Slab DFT in our DFT code, on the lowest flat and heaped clusters that a search with learned potentials and DFT found. Each semilocal method relaxed those, and any hybrid's or VASP's values are single points. A positive binding is a gain. One that breaks or much stretches a bond of the slab counts as reacted, and is used only where no other was found, or where most clusters react. A cluster is heaped if an atom sits on top of others, or stands over 1.2 Å above one and clearly further from the slab, so an upright one counts. Any other is called flat, and can be tilted, puckered or even three-dimensional. Either may be a saddle. This method missed our own marks against measurements. In r²SCAN+rVV10, dimers' binding on metals had a median error of 47% (0.09 eV; always guessing the measured median gives 34%), too strong in 6 of 14, with the right sign in 10 of 11 changes over 0.1 eV. Lone atoms' binding, nearly all on metals, had a median error of 26% (0.53 eV; always guessing the measured median gives 15%), too strong in 21 of 26, with the right sign in 48 of 62 changes over 0.1 eV. Whether the flat cluster of six is the lower gave the observed wetting in 50 of 59 pairs, and wrongly said 'wets' in 9 and 'does not wet' in 0, while guessing that metals alone are wetted gets 50. No nitride, silica or passivated face was among these. The search can miss a form's lowest cluster, and the slab, its mesh or a sheet's cell can be too small. A search of twice the effort from another seed, on 25 random pairs whose surface mostly stays intact, ended over 0.1 eV lower for 8 of 129 structures and as much higher for 1 (by at most 1.2 eV, or 11% of that one's binding against free atoms). It found 6 forms that the first hadn't, and missed 3. With a denser mesh (and a metal one layer thicker) or a wider sheet, the binding per atom of 12 clusters of four against free atoms moved by at most 0.09 eV (2%). Heaped less flat moved by at most 0.11 eV (10% of its mean size), but for one case whose new search missed the lowest heap, by 2.0 eV."], "members": [{"member": "Ag", "r²SCAN+rVV10": 0.42, "PBEsol": 0.43, "rev-vdW-DF2": 0.4}, {"member": "Al", "note": "Its flat form's atoms differ in height by 1.1 Å, so that form isn't a level layer. Its own record lists doubts.", "r²SCAN+rVV10": 0.29, "PBEsol": 0.3, "rev-vdW-DF2": 0.31}, {"member": "Au", "note": "Its own record lists doubts.", "r²SCAN+rVV10": 0.53, "PBEsol": 0.59, "rev-vdW-DF2": 0.49}, {"member": "Bi", "r²SCAN+rVV10": 0.48, "PBEsol": 0.49, "rev-vdW-DF2": 0.43}, {"member": "Co", "note": "In PBEsol and rev-vdW-DF2 its lone adatom is another, from a wider search. In PBEsol a structure is from another search. The surface reacts, and a lower structure may well have been missed.", "r²SCAN+rVV10": 0.45, "PBEsol": 0.64, "rev-vdW-DF2": 0.47}, {"member": "Cu", "note": "In r²SCAN+rVV10 the lone adatom has sunk into the surface, while 2 of the 3 atoms of the cluster that the energies use lie over 1.5 Å higher. So its bindings against lone adatoms include the cost of bringing those up, and don't say how atoms bind when they meet on top of the surface. Its flat form's atoms differ in height by 2.2 Å, so that form isn't a level layer. A reacted structure lies 0.6 eV lower in r²SCAN+rVV10. Its own record lists doubts.", "r²SCAN+rVV10": 0.41, "PBEsol": 0.37, "rev-vdW-DF2": 0.47}, {"member": "Fe", "note": "In PBEsol and rev-vdW-DF2 a structure is from another search. The surface reacts, and a lower structure may well have been missed.", "r²SCAN+rVV10": 0.25, "PBEsol": 0.54, "rev-vdW-DF2": 0.35}, {"member": "In", "note": "Its flat form's atoms differ in height by 1.5 Å, so that form isn't a level layer.", "r²SCAN+rVV10": 0.25, "PBEsol": 0.27, "rev-vdW-DF2": 0.21}, {"member": "Ir", "note": "The surface reacts, and a lower structure may well have been missed.", "r²SCAN+rVV10": 0.63, "PBEsol": 0.61, "rev-vdW-DF2": 0.43}, {"member": "Mg", "note": "Its flat form's atoms differ in height by 0.9 Å, so that form isn't a level layer. Its own record lists doubts.", "r²SCAN+rVV10": -0.01, "PBEsol": 0.01, "rev-vdW-DF2": -0.03}, {"member": "Mn", "note": "Its flat form's atoms differ in height by 1.1 Å, so that form isn't a level layer. Its heaped form reaches 1.4 Å deeper than the flat one, into the surface or a hollow of it, and so isn't a mound on top. A reacted structure lies 0.8 eV lower in r²SCAN+rVV10. In PBEsol and rev-vdW-DF2 a structure is from another search. Its own record lists doubts.", "r²SCAN+rVV10": 0.29, "PBEsol": 0.57, "rev-vdW-DF2": 0.56}, {"member": "Mo", "note": "The cluster that the energies use lies wholly beneath the slab's top layer, so they say nothing of how the metal binds to this surface or wets it. The surface reacts, and a lower structure may well have been missed.", "r²SCAN+rVV10": 0.88, "PBEsol": 0.84}, {"member": "Nb", "note": "The surface reacts, and a lower structure may well have been missed.", "r²SCAN+rVV10": 0.4, "PBEsol": 0.65, "rev-vdW-DF2": 0.39}, {"member": "Ni", "note": "The surface reacts, and a lower structure may well have been missed.", "r²SCAN+rVV10": 0.52, "PBEsol": 0.51, "rev-vdW-DF2": 0.65}, {"member": "Pd", "note": "In r²SCAN+rVV10 the lone adatom has sunk into the surface, while 3 of the 3 atoms of the cluster that the energies use lie over 1.5 Å higher. So its bindings against lone adatoms include the cost of bringing those up, and don't say how atoms bind when they meet on top of the surface. The surface reacts, and a lower structure may well have been missed.", "r²SCAN+rVV10": 0.24, "PBEsol": 0.28, "rev-vdW-DF2": 0.45}, {"member": "Pt", "note": "The surface reacts, and a lower structure may well have been missed.", "r²SCAN+rVV10": 0.56, "PBEsol": 0.48, "rev-vdW-DF2": 0.39}, {"member": "Re", "note": "In rev-vdW-DF2 its lone adatom is another, from a wider search. The surface reacts, and a lower structure may well have been missed.", "r²SCAN+rVV10": 1.37, "PBEsol": 1.4, "rev-vdW-DF2": 1.25}, {"member": "Rh", "note": "The surface reacts, and a lower structure may well have been missed.", "r²SCAN+rVV10": 0.73, "PBEsol": 0.72, "rev-vdW-DF2": 0.55}, {"member": "Ru", "note": "The surface reacts, and a lower structure may well have been missed.", "r²SCAN+rVV10": 0.88, "PBEsol": 1.01, "rev-vdW-DF2": 0.69}, {"member": "Sb", "r²SCAN+rVV10": 0.56, "PBEsol": 0.56, "rev-vdW-DF2": 0.5}, {"member": "Ta", "note": "In rev-vdW-DF2 its lone adatom is another, from a wider search. The surface reacts, and a lower structure may well have been missed.", "r²SCAN+rVV10": 1.46, "rev-vdW-DF2": 1.51}, {"member": "Ti", "note": "The surface reacts, and a lower structure may well have been missed.", "r²SCAN+rVV10": 0.6, "PBEsol": 0.96, "rev-vdW-DF2": 0.8}, {"member": "W", "note": "The cluster that the energies use lies wholly beneath the slab's top layer, so they say nothing of how the metal binds to this surface or wets it. The surface reacts, and a lower structure may well have been missed.", "r²SCAN+rVV10": 0.96, "PBEsol": 0.91, "rev-vdW-DF2": 0.93}, {"member": "Zn", "note": "Its own record lists doubts.", "r²SCAN+rVV10": 0.07, "PBEsol": 0.11, "rev-vdW-DF2": 0.04}], "agreement": {"margin": 0.04, "all methods": {"on_each_member's_sign": {"agree": 22, "disagree": 0, "too_close_to_tell": 2}, "on_each_pair's_order": {"agree": 190, "disagree": 42, "too_close_to_tell": 43}}, "PBEsol against r²SCAN+rVV10": {"on_each_member's_sign": {"agree": 22, "disagree": 0, "too_close_to_tell": 1}, "on_each_pair's_order": {"agree": 195, "disagree": 22, "too_close_to_tell": 36}, "mean_difference": 0.0648, "mean_absolute_difference_as_percent_of_the_mean_size": 16.9, "mean_absolute_difference_in_changes_between_members_as_percent_of_their_mean_size": 38.0}, "rev-vdW-DF2 against r²SCAN+rVV10": {"on_each_member's_sign": {"agree": 21, "disagree": 0, "too_close_to_tell": 2}, "on_each_pair's_order": {"agree": 183, "disagree": 21, "too_close_to_tell": 49}, "mean_difference": -0.00435, "mean_absolute_difference_as_percent_of_the_mean_size": 18.0, "mean_absolute_difference_in_changes_between_members_as_percent_of_their_mean_size": 37.2}}}, {"quantity": "energy per atom over the bulk metal, in eV", "methods_and_checks": ["Slab DFT in our DFT code, on the lowest flat and heaped clusters that a search with learned potentials and DFT found. Each semilocal method relaxed those, and any hybrid's or VASP's values are single points. A positive binding is a gain. One that breaks or much stretches a bond of the slab counts as reacted, and is used only where no other was found, or where most clusters react. A cluster is heaped if an atom sits on top of others, or stands over 1.2 Å above one and clearly further from the slab, so an upright one counts. Any other is called flat, and can be tilted, puckered or even three-dimensional. Either may be a saddle. This method missed our own marks against measurements. In r²SCAN+rVV10, dimers' binding on metals had a median error of 47% (0.09 eV; always guessing the measured median gives 34%), too strong in 6 of 14, with the right sign in 10 of 11 changes over 0.1 eV. Lone atoms' binding, nearly all on metals, had a median error of 26% (0.53 eV; always guessing the measured median gives 15%), too strong in 21 of 26, with the right sign in 48 of 62 changes over 0.1 eV. Whether the flat cluster of six is the lower gave the observed wetting in 50 of 59 pairs, and wrongly said 'wets' in 9 and 'does not wet' in 0, while guessing that metals alone are wetted gets 50. No nitride, silica or passivated face was among these. The search can miss a form's lowest cluster, and the slab, its mesh or a sheet's cell can be too small. A search of twice the effort from another seed, on 25 random pairs whose surface mostly stays intact, ended over 0.1 eV lower for 8 of 129 structures and as much higher for 1 (by at most 1.2 eV, or 11% of that one's binding against free atoms). It found 6 forms that the first hadn't, and missed 3. With a denser mesh (and a metal one layer thicker) or a wider sheet, the binding per atom of 12 clusters of four against free atoms moved by at most 0.09 eV (2%). Heaped less flat moved by at most 0.11 eV (10% of its mean size), but for one case whose new search missed the lowest heap, by 2.0 eV."], "members": [{"member": "Ag", "r²SCAN+rVV10": 0.8, "PBEsol": 0.71, "rev-vdW-DF2": 0.67}, {"member": "Al", "note": "Its flat form's atoms differ in height by 1.1 Å, so that form isn't a level layer. Its own record lists doubts.", "r²SCAN+rVV10": 0.86, "PBEsol": 0.82, "rev-vdW-DF2": 0.59}, {"member": "Au", "note": "Its own record lists doubts.", "r²SCAN+rVV10": 0.67, "PBEsol": 0.54, "rev-vdW-DF2": 0.52}, {"member": "Co", "note": "In PBEsol and rev-vdW-DF2 its lone adatom is another, from a wider search. In PBEsol a structure is from another search. The surface reacts, and a lower structure may well have been missed.", "r²SCAN+rVV10": 0.9, "PBEsol": 0.69, "rev-vdW-DF2": 0.65}, {"member": "Cu", "note": "Its flat form's atoms differ in height by 2.2 Å, so that form isn't a level layer. A reacted structure lies 0.6 eV lower in r²SCAN+rVV10. Its own record lists doubts.", "r²SCAN+rVV10": 0.97, "PBEsol": 0.9, "rev-vdW-DF2": 0.83}, {"member": "Fe", "note": "In PBEsol and rev-vdW-DF2 a structure is from another search. The surface reacts, and a lower structure may well have been missed.", "r²SCAN+rVV10": 0.93, "PBEsol": 0.82, "rev-vdW-DF2": 0.79}, {"member": "Ir", "note": "The surface reacts, and a lower structure may well have been missed.", "r²SCAN+rVV10": 0.61, "PBEsol": 0.47, "rev-vdW-DF2": 0.43}, {"member": "Mg", "note": "Its flat form's atoms differ in height by 0.9 Å, so that form isn't a level layer. Its own record lists doubts.", "r²SCAN+rVV10": 0.01, "PBEsol": 0.03, "rev-vdW-DF2": -0.09}, {"member": "Mo", "note": "The cluster that the energies use lies wholly beneath the slab's top layer, so they say nothing of how the metal binds to this surface or wets it. The surface reacts, and a lower structure may well have been missed.", "r²SCAN+rVV10": 1.41, "PBEsol": 1.16}, {"member": "Nb", "note": "The surface reacts, and a lower structure may well have been missed.", "r²SCAN+rVV10": 0.69, "PBEsol": 0.57, "rev-vdW-DF2": 0.57}, {"member": "Ni", "note": "The surface reacts, and a lower structure may well have been missed.", "r²SCAN+rVV10": 0.56, "PBEsol": 0.27, "rev-vdW-DF2": 0.31}, {"member": "Pd", "note": "The surface reacts, and a lower structure may well have been missed.", "r²SCAN+rVV10": 0.31, "PBEsol": 0.03, "rev-vdW-DF2": 0.09}, {"member": "Pt", "note": "The surface reacts, and a lower structure may well have been missed.", "r²SCAN+rVV10": -0.1, "PBEsol": -0.27, "rev-vdW-DF2": -0.26}, {"member": "Re", "note": "In rev-vdW-DF2 its lone adatom is another, from a wider search. The surface reacts, and a lower structure may well have been missed.", "r²SCAN+rVV10": 2.03, "PBEsol": 1.76, "rev-vdW-DF2": 1.76}, {"member": "Rh", "note": "The surface reacts, and a lower structure may well have been missed.", "r²SCAN+rVV10": 0.25, "PBEsol": 0.09, "rev-vdW-DF2": 0.09}, {"member": "Ru", "note": "The surface reacts, and a lower structure may well have been missed.", "r²SCAN+rVV10": 0.9, "PBEsol": 0.63, "rev-vdW-DF2": 0.67}, {"member": "Ta", "note": "In rev-vdW-DF2 its lone adatom is another, from a wider search. The surface reacts, and a lower structure may well have been missed.", "r²SCAN+rVV10": 0.89, "PBEsol": 0.76, "rev-vdW-DF2": 0.67}, {"member": "Ti", "note": "The surface reacts, and a lower structure may well have been missed.", "r²SCAN+rVV10": -0.04, "PBEsol": -0.09, "rev-vdW-DF2": -0.2}, {"member": "W", "note": "The cluster that the energies use lies wholly beneath the slab's top layer, so they say nothing of how the metal binds to this surface or wets it. The surface reacts, and a lower structure may well have been missed.", "r²SCAN+rVV10": 1.99, "PBEsol": 1.69, "rev-vdW-DF2": 1.5}, {"member": "Zn", "note": "Its own record lists doubts.", "r²SCAN+rVV10": 0.51, "PBEsol": 0.46, "rev-vdW-DF2": 0.32}], "agreement": {"margin": 0.04, "all methods": {"on_each_member's_sign": {"agree": 17, "disagree": 0, "too_close_to_tell": 3}, "on_each_pair's_order": {"agree": 168, "disagree": 7, "too_close_to_tell": 15}}, "PBEsol against r²SCAN+rVV10": {"on_each_member's_sign": {"agree": 17, "disagree": 0, "too_close_to_tell": 3}, "on_each_pair's_order": {"agree": 171, "disagree": 3, "too_close_to_tell": 16}, "mean_difference": -0.156, "mean_absolute_difference_as_percent_of_the_mean_size": 20.4, "mean_absolute_difference_in_changes_between_members_as_percent_of_their_mean_size": 17.8}, "rev-vdW-DF2 against r²SCAN+rVV10": {"on_each_member's_sign": {"agree": 17, "disagree": 0, "too_close_to_tell": 2}, "on_each_pair's_order": {"agree": 152, "disagree": 1, "too_close_to_tell": 18}, "mean_difference": -0.202, "mean_absolute_difference_as_percent_of_the_mean_size": 27.3, "mean_absolute_difference_in_changes_between_members_as_percent_of_their_mean_size": 14.4}}}]}